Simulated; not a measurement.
{"formula": "MnRh6SiAs3", "space_group": "P-6m2", "property": "magnetocrystalline anisotropy and orbital moments", "method": {"name": "r²SCAN with spin–orbit coupling, in the projected form, by second variation, summed by tetrahedra", "program": "dft", "known_error": "On 20 ferromagnetic metals in our tests, given their measured structures and orders, it had the measured easy direction for 16 and the anisotropy constant within a factor of two for 10, but another order can reverse its sign. r²SCAN has no unique form for spins that can tilt. On 60 random magnets with small cells, in the DFT code but with smearing, older PAW data and coarser k-meshes, the spin–orbit part in its multicollinear form, which we trust less, differed from the projected form's by a median of 21%, and had the other sign for 6. In the projected form, second variation came within 10% of self-consistent runs for 56 of the 58 of those that had both."}, "notes": ["The anisotropy field is 2K/M, the magnetic hardness is √(K/μ₀M²), and the bound on the energy product is for a coercivity as large as that field.", "The anisotropy is for 0 K, and includes the dipolar energy. We haven't tested the orbital moments against measurements.", "An element's sites are numbered as they come in the structure.", "The remaining notes are on the crystal's structure and ground state.", "r²SCAN can give a metal moments that are too large, or that the real one lacks, and can choose the wrong order."], "structure": {"cell": {"a": 7.206, "c": 3.602}, "sites": [["Mn", "1a", 0, 0, 0], ["Rh", "3j", 0.5334, 0.4666, 0], ["Rh", "3k", 0.1974, 0.8026, 0.5], ["Si", "1c", "1/3", "2/3", 0], ["As", "3k", 0.814, 0.186, 0.5]], "relaxed_in": "r²SCAN", "starting_structure": "a guess, made by putting other elements into another crystal's structure, and relaxing or resizing it with learned potentials"}, "values": {"anisotropy_constant_MJ_per_m3": 0.13, "anisotropy_energy_meV_per_magnetic_atom": 0.13, "easy_axis": "c", "direction_is_clear_of_the_k_point_error": true, "anisotropy_field_T": 0.97, "magnetic_hardness_parameter": 1.2, "bound_on_the_energy_product_kJ_per_m3": 23, "spin_magnetisation_T": 0.34, "orbital_moments_μB": {"spins along c": {"Mn": 0.01, "Rh2": 0.002}, "spins along a": {"Mn": 0.015, "Rh2": 0.005}}}, "ground_state": {"method": "r²SCAN", "program": "dft", "energy_above_hull_meV_per_atom": 5, "magnetic_order": "ferromagnetic"}, "notes_on_the_results": {"notes": ["Spin–orbit coupling is added to the collinear state by second variation. In r²SCAN the spin moments within atomic spheres are Mn 4.42, Rh1 0.04, Rh2 0.07 μB.", "The easy axis is c. Spins at right angles to it, along a, cost 0.133 meV per magnetic atom more, so K = 0.132 MJ/m³, to within about 0.030 from the k-points and how they are summed.", "In meV per magnetic atom, the energy along a less that along c is made of +0.059 from spin–orbit coupling in second variation with smearing, +0.016 from removing the smearing and +0.058 from the dipolar fields between the atoms (without a sample's shape). Half the change in each element's spin–orbit energy is Mn −0.012, Rh +0.146, Si +0.000, As −0.044. That splits what two elements cause together equally between them, and would add up to the first part if second order were exact. Here the shares add up to +0.090, which is far from it, so they are at best a rough guide to which element causes the anisotropy.", "Orbital moments are means over a site's atoms, projected on orthogonalised (Löwdin) atomic orbitals, in second variation, and positive where parallel to the atom's spin.", "The dipolar part is summed over the spin density of the run without spin–orbit coupling. It leaves out each atom's field on itself, taking an atom to be all the points that lie nearest to it. With touching spheres as the atoms, it would be +0.057 meV per magnetic atom, in place of +0.058.", "In its projected form, r²SCAN sees the spin density only along the direction that is being tested, so a tilt of the spins away from that direction has no exchange field.", "By the DFT code's own check, second variation's spin–orbit part may be off even in sign, through terms of higher order in the coupling or too coarse a k-mesh.", "The finest k-mesh has 6,750 points. The directions' energies are summed on it by tetrahedra, which have no smearing but converge more slowly with the k-mesh. The density, the spin and orbital moments and the elements' shares have a Gaussian smearing of 0.1 eV. The PAW data and the cutoff, of 528 eV, are the defaults of the DFT code."]}, "run_times": {"this_property": ["r²SCAN single point (11 atoms, 250 k-points, spin-polarised): 66 s on 4 vCPUs (Intel Xeon).", "NumPy and SciPy, dipolar sum over the spin density: 10 s on 4 vCPUs (Intel Xeon).", "r²SCAN single point with force-theorem magnetic anisotropy, continued from the converged state, 2 runs (11 atoms, 250 k-points, spin-polarised): 8.0 min (2,000-point k-mesh for the non-self-consistent bands) and 24 min (6,750-point k-mesh for the non-self-consistent bands) on 4 vCPUs (Intel Xeon).", "Together these used 2.2 vCPU-hours."]}}